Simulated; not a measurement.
{"formula": "ZrAt2Br", "space_group": "Cmcm", "property": "Bader charges", "method": {"name": "r²SCAN+rVV10, with Bader's analysis of the density", "program": "our DFT code", "known_error": "In our tests on over 100 crystals, our DFT code's and VASP's mean charges of an element differed by 0.01 e in the median, and by about 0.3 e at most, in perchlorates, where our DFT code's match a calculation with all the electrons."}, "notes": ["A Bader charge is not an oxidation state: in a salt it's usually smaller, and in an alloy it also counts how the atoms share the space.", "Our own script averages the atoms' charges, and gives any maximum of the density on a bond between two like atoms of a non-metal or metalloid to those atoms.", "Electrons between the atoms, as in an electride, count as an atom's unless the density has a maximum there.", "The values leave out spin–orbit coupling.", "The remaining notes are on the crystal's structure and ground state.", "Nearly all the compounds of At from which the hull is built are copies of like elements' compounds, so a missing competing phase is likelier than usual.", "Spin–orbit coupling, left out unless a result names it, is strong in At. In our r²SCAN tests it raised four astatides' formation energies by 0.2 eV per At atom, lowered KAtF₄'s by as much, and narrowed the astatides' gaps by up to 0.9 eV."], "structure": {"cell": {"a": 13.436, "b": 6.953, "c": 6.455}, "sites": [["Zr", "4a", 0, 0, 0], ["At", "8g", 0.1608, 0.1917, 0.25], ["Br", "4c", 0, 0.6894, 0.25]], "relaxed_in": "r²SCAN+rVV10", "starting_structure": "a guess, made by putting other elements into another crystal's structure, with its cell estimated from like compounds, by learned potentials and a fit to DFT's volumes"}, "values": {"mean_charges_e": {"Zr": 1.65, "At": -0.5, "Br": -0.66}, "mean_basin_volumes_Å3": {"Zr": 15.5, "At": 49.2, "Br": 36.8}}, "ground_state": {"method": "r²SCAN+rVV10", "program": "our DFT code", "energy_above_hull_meV_per_atom": 7, "magnetic_order": "none"}, "run_times": {"this_property": ["Our DFT code, r²SCAN+rVV10 single point with Bader charges (8 atoms, 336 k-points): 21 s on 16 vCPUs (Intel Xeon)."]}}